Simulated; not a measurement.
{"property": "ideal tensile strength", "host": "Ru2Al3", "host_structure": "Os2Al3-type", "load": "tension along [0 0 1]", "series": ["Ideal strengths of Os2Al3-type Ru2Al3", "The ideal strength of Os2Al3-type crystals in tension along [0 0 1]"], "definition": "The crystal is stretched along [0 0 1], which is z, with its atoms and the other five stresses relaxed. The x axis is along [1 0 0]. The ideal strength is the first peak of the true stress against the engineering strain, along a path that keeps the cell's periodicity and the symmetry that the load leaves. It is an upper bound for a crystal with no defects, and real ones usually fail far below it.", "method": "r²SCAN, PBEsol and RPBE each relaxed the crystal and followed its own path, in VASP 6.6.1 (a patched build), in a cell of 5 atoms with 1,600 k-points and Methfessel–Paxton smearing of 0.2 eV. All values are from plane waves to 600 eV and the PAW datasets Ru_sv_GW and Al. Stresses were corrected for the basis's Pulay stress. An optimiser of ours relaxed whatever the load's symmetry leaves free, until what was left should change the stress by about 1% or 0.02 GPa, though a point, even the peak, can be some 6% high where the crystal is about to give way. The highest point was then nudged, within that symmetry, and relaxed again more tightly. A fall of under 2% or 0.12 GPa isn't counted as a peak. The peak is the highest calculated point, so its strain can be off by half a step, and its stress can be about 2% low. The runs had no spin, and at the highest stress a start from parallel moments found no lower state. r²SCAN's path was tested near its highest stress, and further back if it was unstable there. The test took the phonons by finite displacements (Phonopy), at the 4 wavevectors of a supercell of 20 atoms with 243 k-points, and long waves in every direction from the elastic constants under that stress. It misses instabilities at other wavevectors, and any that has healed by that strain. Wavevectors are in the conventional cell's reciprocal vectors. There is no spin–orbit coupling, zero-point motion or temperature.", "known_errors": "On the cases calculated so far, the main method missed its check against published measurements, most of them taken from abstracts or at second hand: the limit in tension should be at least the strength of the best whiskers, nanowires and sheets, and was 2.4 times that at the median of 31 axes. But it was over 10% below in 5, mostly fcc metals along [1 1 0], whose measurements are themselves doubtful. Over all, the order was right in 84% of the pairs whose measurements differ by over 30%. In a sample of cases, a finer k-mesh with less smearing moved most peaks by under 1%, but several metals' by up to 7%. Where a curve pauses, the mesh can also decide whether that pause counts as the first peak, and so change the value severalfold. Single points in a second code, our DFT code, on the same structures gave most peak stresses within 2%, and all over 1 GPa within 6%. A metal's first slope is less certain than its peak. ", "peak_stress_GPa": {"r2SCAN": 17.6, "PBEsol": 15.8, "RPBE": 14.3}, "agreement": "The methods span 3.3 GPa, or 21% of their mean size.", "strain_at_the_peak_percent": {"r2SCAN": 16.2, "PBEsol": 17.5, "RPBE": 17.5}, "how_the_path_ends": {"r2SCAN, PBEsol and RPBE": "The stress passes through a smooth peak."}, "earlier_instability": "In r²SCAN no tested phonon or long wave is clearly unstable at a strain of 15.0%, where the stress is 100% of its highest.", "peak_stress_over_modulus_under_this_load_r2SCAN": 0.071, "unstrained_crystal": {"space_group": "I4/mmm (139)", "conventional_cell_to_which_the_indices_refer": {"r2SCAN": {"a_ang": 3.076, "c_ang": 14.265}, "PBEsol": {"a_ang": 3.075, "c_ang": 14.252}, "RPBE": {"a_ang": 3.119, "c_ang": 14.439}}, "modulus_under_this_load_from_the_elastic_constants_r2SCAN_GPa": 249, "the_same_from_a_parabola_through_the_path's_first_three_points_r2SCAN_GPa": 247, "structure_r2SCAN": {"cell_ang": [[-1.538, 1.538, 7.132], [1.538, -1.538, 7.132], [1.538, 1.538, -7.132]], "atoms_ang": ["Ru 0.000 0.000 5.622", "Ru 0.000 0.000 8.643", "Al 0.000 0.000 0.000", "Al 0.000 0.000 2.768", "Al 0.000 0.000 11.497"]}}, "path_r2SCAN": {"columns": ["strain_percent", "stress_GPa", "energy_meV_per_atom", "volume_change_percent", "strain_along_x_percent", "strain_along_y_percent", "the_Ru–Al_bond_that_stretches_most_ang"], "rows": ["0.0 | 0.0 | 0.0 | 0.0 | 0.0 | 0.0 | 2.854", "1.0 | 2.36 | 1.0 | 0.5 | -0.3 | -0.3 | 2.897", "2.5 | 5.47 | 6.0 | 1.2 | -0.6 | -0.6 | 2.963", "5.0 | 9.51 | 21.6 | 2.4 | -1.2 | -1.2 | 3.081", "7.5 | 12.5 | 44.2 | 3.7 | -1.8 | -1.8 | 3.206", "10.0 | 14.8 | 71.9 | 4.9 | -2.3 | -2.3 | 3.335", "12.5 | 16.5 | 103.2 | 6.3 | -2.8 | -2.8 | 3.468", "15.0 | 17.6 | 136.9 | 7.9 | -3.2 | -3.2 | 3.61", "16.2 | 17.6 | 152.7 | 8.7 | -3.2 | -3.2 | 3.689", "17.5 | 17.6 | 171.4 | 9.8 | -3.4 | -3.4 | 3.78", "20.0 | 16.5 | 204.8 | 12.0 | -3.4 | -3.4 | 3.973"]}, "tests_of_stability_r2SCAN": {"columns": ["strain_percent", "lowest_phonon", "stiffness_of_the_softest_long_wave_GPa"], "rows": ["15.0 | 0.76 THz at q = (0, 0, 1) | 23.6"]}, "path_PBEsol_strain_percent_and_stress_GPa": "0.0 0.0; 1.0 2.17; 2.5 4.99; 5.0 8.59; 7.5 11.2; 10.0 13.2; 12.5 14.7; 15.0 15.6; 17.5 15.8; 20.0 15.5; 22.5 14.7", "path_RPBE_strain_percent_and_stress_GPa": "0.0 0.0; 1.0 2.0; 2.5 4.6; 5.0 7.94; 7.5 10.3; 10.0 12.1; 12.5 13.5; 15.0 14.3; 17.5 14.3; 18.8 14.2; 20.0 13.8", "at_the_highest_stress_r2SCAN": {"space_group": "I4/mmm (139)", "stresses_xx_yy_zz_yz_xz_xy_GPa_tension_positive": [0.02, 0.02, 17.6, 0.0, 0.0, 0.0], "bonds_in_the_cell_with_their_lengths_unstrained_and_here_ang": ["2 Ru–Al: 2.85 to 3.69", "4 Al–Al: 2.70 to 3.12", "2 Al–Al: 2.77 to 2.99", "1 Ru–Ru: 3.02 to 3.21", "8 Ru–Al: 2.51 to 2.52", "8 Ru–Al: 2.65 to 2.65", "2 Al–Al: 3.08 to 2.98"], "structure": {"cell_ang": [[-1.488, 1.488, 8.284], [1.488, -1.488, 8.284], [1.488, 1.488, -8.284]], "atoms_ang": ["Ru 0.000 0.000 6.677", "Ru 0.000 0.000 9.892", "Al 0.000 0.000 0.000", "Al 0.000 0.000 2.988", "Al 0.000 0.000 13.580"]}}, "run_times": ["r²SCAN relaxation of the crystal, in VASP (5 atoms): 2,189 s on 32 vCPUs (AMD EPYC).", "r²SCAN relaxations along the path, in VASP, 3 runs (5 atoms): 584 to 1,339 s each on 32 vCPUs (AMD EPYC).", "r²SCAN single point at the peak, and a trial of moments, in VASP (5 atoms): 731 s on 32 vCPUs (Intel Xeon).", "r²SCAN phonons and stiffness of the unstrained crystal, in VASP (20 atoms): 3,780 s on 32 vCPUs (AMD EPYC).", "r²SCAN phonons and stiffness of the strained crystal, in VASP (20 atoms): 2,946 s on 32 vCPUs (AMD EPYC).", "PBEsol relaxation of the crystal, in VASP (5 atoms): 140 s on 32 vCPUs (AMD EPYC).", "PBEsol relaxations along the path, in VASP (5 atoms): 972 s on 32 vCPUs (AMD EPYC).", "RPBE relaxation of the crystal, in VASP (5 atoms): 182 s on 32 vCPUs (AMD EPYC).", "RPBE relaxations along the path, in VASP (5 atoms): 886 s on 32 vCPUs (Intel Xeon)."]}